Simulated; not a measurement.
{"formula": "InW3Te3", "space_group": "P6_3/m", "property": "Bader charges", "method": {"name": "r²SCAN+rVV10, with Bader's analysis of the density", "program": "our DFT code", "known_error": "In our tests on over 100 crystals, our DFT code's and VASP's mean charges of an element differed by 0.01 e in the median, and by about 0.3 e at most, in perchlorates, where our DFT code's match a calculation with all the electrons."}, "notes": ["A Bader charge is not an oxidation state: in a salt it's usually smaller, and in an alloy it also counts how the atoms share the space.", "Our own script averages the atoms' charges, and gives any maximum of the density on a bond between two like atoms of a non-metal or metalloid to those atoms.", "Electrons between the atoms, as in an electride, count as an atom's unless the density has a maximum there.", "The values leave out spin–orbit coupling."], "structure": {"cell": {"a": 9.551, "c": 4.545}, "sites": [["In", "2c", "1/3", "2/3", 0.25], ["W", "6h", 0.0279, 0.1721, 0.25], ["Te", "6h", 0.3733, 0.3114, 0.25]], "relaxed_in": "r²SCAN+rVV10", "starting_structure": "a guess, made by putting other elements into another crystal's structure, and relaxing or resizing it with learned potentials"}, "values": {"mean_charges_e": {"In": 0.58, "W": 0.46, "Te": -0.65}, "mean_basin_volumes_Å3": {"In": 28.2, "W": 15.8, "Te": 34.6}}, "ground_state": {"method": "r²SCAN+rVV10", "program": "our DFT code", "energy_above_hull_meV_per_atom": 106, "magnetic_order": "none"}, "run_times": {"this_property": ["Our DFT code, r²SCAN+rVV10 single point with Bader charges (14 atoms, 297 k-points): 26 s on 16 vCPUs (Intel Xeon)."]}}